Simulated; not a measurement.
{"formula": "Ba3InRh2O9", "space_group": "P6_3/mmc", "property": "magnetic ground state among collinear orders", "method": {"name": "r²SCAN", "program": "dft", "known_error": "On insulators without a U in our tests, it told rightly whether a magnet has a net moment or is an antiferromagnet in 124 of 135, missed measured ordered moments by 0.4 μB on average, and gave an order to 9 of 22 that really have none. Its competing phases and elements may have used any of our builds. Put on one zero, their energies agreed within 0.13 meV per atom in nine of ten, but about one magnetic run in fifty ended in another state."}, "notes": ["The moments are spins alone, and a site's is that within a sphere whose radius is about 0.4 of its atom's shortest bond. That holds only a third to three quarters of a 4d or 5d ion's spin.", "A label such as O1 counts that element's sites, in the structure's order."], "caution": "Some of these results are doubtful; see the notes after them.", "values": {"magnetic_order": "antiferromagnetic", "kind_of_order_is_decided_in_this_method": true, "net_moment_μB_per_formula_unit": 0.0, "site_moments_μB": {"Rh": [0.72, -0.72], "O1": [0.12, -0.12], "O2": [0.1, -0.1]}, "list_of_orders": [{"order": "the ground state's order (spins opposed in none of the Rh–Rh pairs at 2.59 Å and 1/3 at 5.71 Å)", "energy_meV_per_magnetic_atom": -0.8}, {"order": "parallel spins", "energy_meV_per_magnetic_atom": 0}, {"order": "spins opposed in none of the Rh–Rh pairs at 2.59 Å and 2/3 at 5.71 Å", "energy_meV_per_magnetic_atom": 2.4}, {"order": "spins opposed in none of the Rh–Rh pairs at 2.59 Å and all at 5.71 Å", "energy_meV_per_magnetic_atom": 4.5}, {"order": "spins opposed in all of the Rh–Rh pairs at 2.59 Å and none at 5.71 Å (0.5 μB on Rh)", "energy_meV_per_magnetic_atom": 120}]}, "structure": {"cell": {"a": 5.82, "c": 14.424}, "sites": [["Ba", "2b", 0, 0, 0.25], ["Ba", "4f", "1/3", "2/3", 0.0871], ["In", "2a", 0, 0, 0], ["Rh", "4f", "1/3", "2/3", 0.6604], ["O", "6h", 0.5156, 0.0312, 0.25], ["O", "12k", 0.1723, 0.3446, 0.5847]], "relaxed_in": "r²SCAN", "starting_structure": "a guess, made by putting other elements into another crystal's structure, and relaxing or resizing it with learned potentials"}, "ground_state": {"method": "r²SCAN", "program": "dft", "energy_above_hull_meV_per_atom": 0}, "notes_on_the_results": {"notes": ["By their coarse meshes of k-points, the list's energies can be several meV off.", "In a separate calculation of its elastic constants at 0 K, a strain lowered the structure's energy, so it came out mechanically unstable. These values are for it undistorted.", "Spins are parallel out to 2.59 Å, and opposed in 1/3 of the Rh–Rh pairs at 5.72 Å and in 2/3 at 5.82 Å. The spins form (100) layers 1.7 to 3.4 Å apart, two up and two down.", "This is the lowest state found from 12 collinear starts. The list's distances and energies, per Rh, are from rougher runs with fewer k-points, on the structure relaxed from parallel spins. With the two compared states relaxed and with the full k-points, this state lies 1.1 meV per Rh below parallel spins. The list leaves out further states, from +70 up.", "Without a U, the gap in r²SCAN of a compound with moments on an open d shell can be several times too narrow.", "The ground state leaves out spin–orbit coupling, which is strong on Rh, and can change or remove the moments, and with them the order and any gap."]}}